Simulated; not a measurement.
{"formula": "Sc2Zn3Al", "space_group": "P6_3/mmc", "property": "Bader charges", "method": {"name": "r²SCAN, with Bader's analysis of the density", "program": "our DFT code", "known_error": "In our tests on over 100 crystals, our DFT code's and VASP's mean charges of an element differed by 0.01 e in the median, and by about 0.3 e at most, in perchlorates, where our DFT code's match a calculation with all the electrons."}, "notes": ["A Bader charge is not an oxidation state: in a salt it's usually smaller, and in an alloy it also counts how the atoms share the space.", "Our own script averages the atoms' charges, and gives any maximum of the density on a bond between two like atoms of a non-metal or metalloid to those atoms.", "Electrons between the atoms, as in an electride, count as an atom's unless the density has a maximum there."], "caution": "The crystal's structure or ground state is in some doubt; see the notes after the results.", "structure": {"cell": {"a": 5.264, "c": 8.417}, "sites": [["Sc", "4f", "1/3", "2/3", 0.0624], ["Zn", "6h", 0.8268, 0.6536, 0.25], ["Al", "2a", 0, 0, 0]], "relaxed_in": "r²SCAN", "starting_structure": "a guess, made by putting other elements into another crystal's structure, and relaxing or resizing it with learned potentials"}, "values": {"mean_charges_e": {"Sc": 1.42, "Zn": -1.01, "Al": 0.2}, "mean_basin_volumes_Å3": {"Sc": 12.5, "Zn": 20.0, "Al": 15.9}}, "ground_state": {"method": "r²SCAN", "program": "our DFT code", "energy_above_hull_meV_per_atom": 9, "magnetic_order": "ferromagnetic", "kind_of_order_is_decided_in_this_method": false}, "notes_on_the_results": {"notes": ["The remaining notes are on the crystal's structure and ground state.", "Learned potentials relaxed some other structures of this formula and put them higher, and DFT didn't calculate them, so one may still be lower.", "The magnetic order is undecided, since the lowest states are too close to rank with confidence. DFT often gives a metal weak moments that the real one lacks, so this one's may not be real."]}, "run_times": {"this_property": ["Our DFT code, r²SCAN single point with Bader charges (12 atoms, 600 k-points, spin-polarised): 28 s on 16 vCPUs (AMD EPYC)."]}}